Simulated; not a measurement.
{"formula": "SrYZn10", "space_group": "Pmmm", "property": "plasma frequency and Fermi velocity", "method": {"name": "r²SCAN", "program": "The DFT code and BoltzTraP2 26.3.1", "known_error": "In our tests on 28 metals, its plasma frequencies missed the measured ones by 13% in the median and were mostly too high, most of all in the magnets Fe and FeSn, at 1.7 and 2.6 times the measured."}, "notes": ["BoltzTraP2 interpolated the bands from 8464 irreducible k-points. The sums over the Fermi surface are at 300 K, without spin–orbit coupling. The plasma frequency is Drude's, unscreened. All electrons are taken to have one mean free path λ, which isn't calculated. Correlations that make electrons heavier are left out."], "values": {"plasma_frequency_eV": 5.1, "rms_fermi_velocity_1e5_m_per_s": 7.56, "resistivity_times_mean_free_path_1e-16_ohm_m2": 15.1, "lowest_plasma_frequency_eV": 4.42, "highest_plasma_frequency_eV": 5.86, "resistivity_times_mean_free_path_along_best_axis_1e-16_ohm_m2": 12.7, "resistivity_times_mean_free_path_along_worst_axis_1e-16_ohm_m2": 18.0}, "structure": {"cell": {"a": 4.165, "b": 5.376, "c": 9.285}, "sites": [["Sr", "1a", 0, 0, 0], ["Y", "1g", 0, 0.5, 0.5], ["Zn", "1d", 0.5, 0, 0.5], ["Zn", "1f", 0.5, 0.5, 0], ["Zn", "2q", 0, 0, 0.3381], ["Zn", "2r", 0, 0.5, 0.1719], ["Zn", "4v", 0.5, 0.2572, 0.2604]], "relaxed_in": "r²SCAN", "starting_structure": "a guess, made by putting other elements into a known structure and scaling its cell"}, "ground_state": {"method": "r²SCAN", "program": "dft", "energy_above_hull_meV_per_atom": 12, "magnetic_order": "none"}, "notes_on_the_results": {"notes": ["The plasma frequency is 5.86 eV along a, 4.91 along b and 4.42 along c, with a root mean square of 5.10. On their own k-mesh, these sums have 0.30 states per eV and atom at the Fermi level.", "The resistivity times λ is 12.7 × 10⁻¹⁶ Ω m² along a, 15.6 along b and 18.0 along c, with a harmonic mean of 15.1."]}, "run_times": {"this_property": ["r²SCAN single point with band energies, 15 runs (12 atoms, 210 k-points): from 9 s (bands at 75 k-points) to 52 s (bands at 2,116 k-points) on 16 vCPUs (AMD EPYC), summing to 7.7 min.", "BoltzTraP2, band interpolation and Boltzmann transport, 5 runs (12 atoms, 7 bands): from 10 s (75 irreducible k-points) to 84 s (3,112 irreducible k-points) on 4 vCPUs (AMD EPYC), summing to 2.3 min.", "BoltzTraP2, band interpolation and Boltzmann transport (12 atoms, 7 bands, 8,464 irreducible k-points): 4.4 min on 32 vCPUs (AMD EPYC).", "Together these used 4.6 vCPU-hours."]}}